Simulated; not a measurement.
{"formula": "Zr2N", "space_group": "P4_2/mnm", "property": "Bader charges", "method": {"name": "r²SCAN, with Bader's analysis of the density", "program": "our DFT code", "known_error": "In our tests on over 100 crystals, our DFT code's and VASP's mean charges of an element differed by 0.01 e in the median, and by about 0.3 e at most, in perchlorates, where our DFT code's match a calculation with all the electrons."}, "notes": ["A Bader charge is not an oxidation state: in a salt it's usually smaller, and in an alloy it also counts how the atoms share the space.", "Our own script averages the atoms' charges, and gives any maximum of the density on a bond between two like atoms of a non-metal or metalloid to those atoms.", "Electrons between the atoms, as in an electride, count as an atom's unless the density has a maximum there."], "values": {"mean_charges_e": {"Zr": 1.0, "N": -2.0}, "mean_basin_volumes_Å3": {"Zr": 17.9, "N": 12.5}}, "structure": {"cell": {"a": 5.415, "c": 3.302}, "sites": [["Zr", "4f", 0.2964, 0.2964, 0], ["N", "2a", 0, 0, 0]], "relaxed_in": "r²SCAN", "starting_structure": "a guess, made by putting other elements into another crystal's structure, and relaxing or resizing it with learned potentials"}, "ground_state": {"method": "r²SCAN", "program": "our DFT code", "energy_above_hull_meV_per_atom": 0, "magnetic_order": "none"}, "notes_on_the_results": {"notes": ["The remaining notes are on the crystal's structure and ground state.", "The crystal's relaxation began in space group Pnnm with 6 atoms in the primitive cell, and ended within 0.03 Å of the higher symmetry of space group P4_2/mnm."]}, "run_times": {"this_property": ["Our DFT code, r²SCAN single point with Bader charges (6 atoms, 882 k-points): 13 s on 4 vCPUs (AMD EPYC)."]}}